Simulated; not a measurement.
{"property": "local vibrational modes of a defect", "host": "4H-SiC", "formula": "SiC", "defect": "As on a site of Si paired with an interstitial C", "symbol": "As_Si–C_i", "charge": "0", "space_group_of_the_host": "P6_3mc", "series": ["Local modes of an interstitial C paired with another defect, in 4H-SiC", "Local modes of As_Si–C_i in 4H-SiC, by charge", "Local modes of As_Si–C_i(0) across hosts"], "method": "Every value is calculated by DFT, and not measured, in the plane-wave PAW program VASP 6.6.1, and is in the meta-GGA r²SCAN unless it's under another method's name. The cell has 96 sites, on the lattice of r²SCAN in our DFT code, with one mean-value k-point, a cutoff of 500 eV and the PAW files As_GW, C_GW_new and Si. Each run began with a rough one in PBEsol. The form and spin that it starts from were the lowest at this charge in HSE06, in a search of many sites, shapes and spins in our DFT code, on an earlier build, in which this charge is stable for some Fermi levels. That leaves out states whose carrier spreads into the host's bands. Such a search misses a lower form in about 4% of cases. r²SCAN relaxed that start, and moved the light atom (C#1) by ±0.02 Å along three axes. The other force constants began as the perfect supercell's in r²SCAN, with guessed springs for new bonds. Those that a local mode needs were then calculated, by further moves along it, until at least 95% of it lay along calculated moves. That analysis is by our own code. To compare methods, the screened hybrid HSE06 and the GGAs PBEsol and RPBE were each set to relax the defect in that cell, and to move it there along the highest of those modes, up to three (only the highest of a degenerate set), allowing for a small change in their shape. All keep that one lattice. Each method's own would change its values. There is no dispersion term, spin–orbit coupling, temperature or zero-point expansion of the lattice.", "lab_check": "For modes of heavier atoms, r²SCAN passed a check against 45 measured lines in semiconductors, with none in an oxide. It found no mode for one. Its harmonic values of the rest were 2.0% off on average and 9% at worst, and its changes between defects in one host were 8% off, with the right sign in 269 of the 270 that were over 3%. HSE06 was about 2% off, and PBEsol and RPBE 3 to 4% too low. Over both H and heavier atoms, 45 isotope shifts were 4.6% off. Most of the measured lines were read in abstracts, reviews and tables, and no mode in a gap of the host's bands was among them.", "known_error": "In 95 defects in oxides, nitrides and other crystals with wide gaps, a cell of about twice this size changed local modes by 0.5% on average and 2.6% at most, but for one that relaxed otherwise. A 2×2×2 k-mesh changed those of about 120 defects by 0.2% on average and 3% at most. Harder PAW files at 950 eV changed 115 defects' modes by 0.5% on average and 7% at most. Moving every atom changed three defects' by at most 0.2%. A mode near a band's edge can count as local in one cell and not in another, and one can be missed if it's weakly localised, above all in a gap, or if it lies mostly on a displaced neighbour. Under 1,000 cm⁻¹ HSE06's values, which come from its forces, are now and then rough. ", "definitions": "A local mode here lies outside the perfect crystal's phonon bands (over 1% above their top, or in a gap and 2.5% clear of them), and has at least 30% of its kinetic energy on the light atoms and their neighbours. The defect's other atoms may have modes of their own, which are given apart, and only where they were calculated and lie over 2% above the bands. The point group is that of the atoms within about 3 Å of the defect, to 0.05 Å. Modes that it makes degenerate are given as one, at their mean, since the cell's shape and its k-points can split them, and can lower the point group too. Wavenumbers are harmonic unless they're called anharmonic, and are for each element's commonest isotope. Whether a mode shows in infrared absorption or Raman scattering isn't calculated. A light atom's force constants and own wavenumbers are with every other atom held, along its three principal axes, and aren't lines of a spectrum. Its quartiles are those of the wavenumbers among which its kinetic energy along that axis is shared once all atoms move. Inside the host's bands these are rough, since they rest mostly on the perfect crystal's force constants, and are no sharp lines. A small v is a vacancy.", "structure_in_r²SCAN": {"shape": "One C lies between the sites, with 1 C at 1.40 Å, 1 As at 1.77 Å and 3 Si at 1.98 to 2.20 Å. One As lies 0.47 Å from a 4-fold site of Si, with 4 C at 1.77 to 1.95 Å. Those two atoms are 1.77 Å apart.", "point_group": "Cs", "atoms_Å": {"C#1": "0.000 0.000 0.000", "C#2": "-0.011 0.893 -1.080", "As#3": "-0.015 -1.770 -0.109", "Si#4": "-0.006 0.379 1.940", "Si#5": "1.587 1.476 -0.287", "Si#6": "-1.611 1.475 -0.291", "C#7": "-1.596 1.388 1.601", "C#8": "1.577 1.393 1.604"}, "largest_force_left_eV/Å": 0.01}, "electrons_in_r²SCAN": {"net_spin_μB": 1, "moments_in_the_atoms'_spheres_μB": {"C#1": 0.29, "C#2": 0.07}, "least_gap_within_one_spin_at_the_k_point_eV": 1.47, "energies_of_other_net_spins_above_it_unrelaxed_eV": {"3 μB": 2.43}}, "top_of_the_host's_phonon_bands_in_r²SCAN": "956 cm⁻¹, from the force constants of a perfect cell of 160 sites. Those lack the long-range field of the longest longitudinal optical waves, which may lie higher, or in a gap. Without that field a gap among the optical bands can also close, and a mode in it then isn't listed.", "local_modes": [{"r²SCAN_wavenumber_cm⁻¹": 1438, "degeneracy": 1, "lies": "50% above the host's phonon bands", "motion": "It mainly stretches C#2–C#1.", "shares_of_its_kinetic_energy": {"C#1": 0.56, "C#2": 0.42}, "moves_for_a_longest_of_1": {"C#1": "0.00 -0.80 0.60", "C#2": "-0.01 0.46 -0.74"}, "changes_of_bonds_with_those_moves": {"C#1–C#2": 1.83, "C#1–As#3": -0.8, "C#1–Si#4": -0.45, "C#1–Si#5": 0.64, "C#1–Si#6": 0.64}, "direction_of_C#1's_move": "53° from the c axis", "isotopes_in_r²SCAN": [{"change": "¹³C in place of ¹²C at C#1", "wavenumber_cm⁻¹": 1407, "shift_cm⁻¹": -31.1}, {"change": "¹³C in place of ¹²C at C#2", "wavenumber_cm⁻¹": 1415, "shift_cm⁻¹": -23.2}], "by_method_cm⁻¹": {"r²SCAN": 1438, "HSE06": 1464, "PBEsol": 1422, "RPBE": 1414}, "methods'_range_as_%_of_their_mean": 3.5}, {"r²SCAN_wavenumber_cm⁻¹": 717, "degeneracy": 1, "lies": "in the gap between the host's phonon bands, from 627 to 740 cm⁻¹", "motion": "It's mostly a motion of other atoms, with under a tenth of its kinetic energy on C#1.", "shares_of_its_kinetic_energy": {"C#7": 0.2, "C#8": 0.18, "C#2": 0.18, "Si#6": 0.06, "Si#5": 0.06, "Si#4": 0.05}, "moves_for_a_longest_of_1": {"C#1": "0.08 -0.01 -0.01", "C#2": "0.95 0.00 -0.01", "Si#4": "0.32 0.00 0.00", "Si#5": "-0.23 -0.13 -0.22", "Si#6": "-0.24 0.13 0.22", "C#7": "-0.63 0.29 -0.72", "C#8": "-0.61 -0.26 0.69"}, "changes_of_bonds_with_those_moves": {"C#1–Si#5": -0.29, "C#1–Si#6": 0.29}, "by_method_cm⁻¹": {"r²SCAN": 717, "HSE06": 725, "PBEsol": 706, "RPBE": 711}, "methods'_range_as_%_of_their_mean": 2.6}], "light_atoms_in_r²SCAN": [{"atom": "C#1", "neighbours_Å": {"C#2": 1.402, "As#3": 1.773, "Si#4": 1.977, "Si#5": 2.186, "Si#6": 2.204}, "principal_axes": [{"axis": "0.00 -0.89 0.47", "force_constant_eV/Å²": 60.2, "own_wavenumber_cm⁻¹": 1168, "quartiles_cm⁻¹": [800, 1440, 1440]}, {"axis": "0.02 0.47 0.88", "force_constant_eV/Å²": 27.7, "own_wavenumber_cm⁻¹": 793, "quartiles_cm⁻¹": [590, 800, 960]}, {"axis": "1.00 -0.01 -0.02", "force_constant_eV/Å²": 5.38, "own_wavenumber_cm⁻¹": 349, "quartiles_cm⁻¹": [220, 260, 400]}]}], "bonds_by_method_Å": {"C#1–C#2": {"r²SCAN": 1.402, "HSE06": 1.399, "PBEsol": 1.401, "RPBE": 1.406}}, "host_crystal": {"primitive_cell_Å": ["3.0779 0.0000 0.0000", "-1.5390 2.6655 0.0000", "0.0000 0.0000 10.0772"], "supercell_matrices": {"96 sites": [[4, 2, 0], [-2, 2, 0], [1, 2, 1]]}}, "run_times": ["r²SCAN relaxation, force constants and local modes, in VASP, in the small cell (97 atoms): 8,439 s on 16 vCPUs (Intel Xeon).", "HSE06 relaxation and displacements, in VASP, in the small cell (97 atoms): 2,070 s on 32 vCPUs (Intel Xeon).", "PBEsol relaxation and displacements, in VASP, in the small cell (97 atoms): 424 s on 16 vCPUs (AMD EPYC).", "RPBE relaxation and displacements, in VASP, in the small cell (97 atoms): 493 s on 16 vCPUs (Intel Xeon).", "r²SCAN single point at another spin, in VASP, in the small cell (97 atoms): 115 s on 16 vCPUs (Intel Xeon)."]}